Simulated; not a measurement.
{"formula": "Cu6AlSi", "space_group": "Pmm2", "property": "orbital make-up of the electronic states", "method": {"name": "r²SCAN, with Löwdin's projections of the states", "program": "our DFT code", "known_error": "In our tests on 61 crystals, our DFT code and VASP agreed within 0.05 eV on a centre and 1 point on a share nine times in ten, but another choice of orbitals often changes a share by 10 to 60% of itself, and typically moves a centre by 0.1 eV, or by 0.3 for an early metal's d and 0.7 for a metal's p."}, "notes": ["Our DFT code projects the states on free atoms' orbitals, made orthogonal by Löwdin's method, and our own script averages over energy, so counts and shares are approximate.", "A shell's centre is the mean energy of the middle 80% of its filled states, over all its element's atoms, and its marks are the means around their 10% and 90% points. Its count includes its share of the bonds, so a formally empty shell has one too.", "Energies are from the Fermi level, and states are counted down to −12 eV, or −17 for Al 3p and Si 3p. A shell may have gaps between its marks, so its centre is a mean and needn't be a level. Weight in a distant band can pull a mark far out, and the centre too.", "Densities of states are of both spins, and are converged to about 5%, except beside narrow peaks and in dips. Those at the Fermi level are averaged over about 0.1 eV, so beside a steep edge they take in its tail.", "The rest of the states lies in shells that aren't named, such as most elements' outer s, or in no orbital, as between the atoms. Most metals' empty p shells aren't projected on, so their neighbours' counts and shares take in part of that weight."], "caution": "The crystal's structure or ground state is in some doubt; see the notes after the results.", "values": {"filled_shells": {"Cu 3d": {"electrons_per_atom": 9.7, "centre_eV": -3.6, "lower_mark_eV": -5.1, "upper_mark_eV": -2.4}, "Al 3p": {"electrons_per_atom": 2.9, "centre_eV": -4.03, "lower_mark_eV": -7.8, "upper_mark_eV": -0.6}, "Si 3p": {"electrons_per_atom": 3.4, "centre_eV": -4.52, "lower_mark_eV": -7.6, "upper_mark_eV": -0.8}}, "states_at_the_fermi_level_per_eV_per_atom": 0.27, "mean_states_per_eV_per_atom_in_ranges_from_the_fermi_level": {"−1.5 to 0 eV": 0.34, "−0.3 to 0 eV": 0.3, "0 to 0.3 eV": 0.26, "0 to 1.5 eV": 0.21}, "shares_at_the_fermi_level_percent": {"Cu 3d": 27, "Al 3p": 20, "Si 3p": 17, "the rest": 36}, "states_at_the_fermi_level_per_eV_per_atom_of_its_element": {"Cu 3d": 0.099, "Al 3p": 0.43, "Si 3p": 0.38}}, "structure": {"cell": {"a": 4.124, "b": 5.146, "c": 4.457}, "sites": [["Cu", "1a", 0, 0, 0], ["Cu", "1d", 0.5, 0.5, 0.3233], ["Cu", "2g", 0, 0.2445, 0.488], ["Cu", "2h", 0.5, 0.2463, 0.8206], ["Al", "1b", 0, 0.5, 0.9787], ["Si", "1c", 0.5, 0, 0.3213]], "relaxed_in": "r²SCAN", "starting_structure": "a guess, made by putting other elements into another crystal's structure, and relaxing or resizing it with learned potentials"}, "ground_state": {"method": "r²SCAN", "program": "our DFT code", "energy_above_hull_meV_per_atom": 12, "magnetic_order": "none"}, "notes_on_the_results": {"notes": ["Within 1.5 eV of the Fermi level the density of states, per eV and atom and averaged over about 0.1 eV, is highest (0.42) at the lower end of that range. Within 1.5 eV of the Fermi level it is lowest (0.18) at the upper end of that range.", "The remaining notes are on the crystal's structure and ground state.", "Learned potentials relaxed some other structures of this formula and put them higher, and DFT didn't calculate them, so one may still be lower."]}, "run_times": {"this_property": ["Our DFT code, r²SCAN single point with density of states (8 atoms, 504 k-points, 3,120-point k-mesh for the density of states): 44 s on 16 vCPUs (AMD EPYC)."]}}